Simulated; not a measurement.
{"formula": "RaGd2PdO5", "space_group": "P4/mbm", "property": "orbital make-up of the electronic states", "method": {"name": "r²SCAN, with Löwdin's projections of the states", "program": "our DFT code", "known_error": "In our tests on 61 crystals, our DFT code and VASP agreed within 0.05 eV on a centre and 1 point on a share nine times in ten, but another choice of orbitals often changes a share by 10 to 60% of itself, and typically moves a centre by 0.1 eV, or by 0.3 for an early metal's d and 0.7 for a metal's p."}, "notes": ["Our DFT code projects the states on free atoms' orbitals, made orthogonal by Löwdin's method, and our own script averages over energy, so counts and shares are approximate.", "A shell's centre is the mean energy of the middle 80% of its filled states, over all its element's atoms, and its marks are the means around their 10% and 90% points. Its count includes its share of the bonds, so a formally empty shell has one too.", "What a shell has below the lowest energy that is counted, as in the 2s bands of N, O and F, is left out, so its count can be short.", "r²SCAN puts Gd's filled 4f states about 3 eV too high, and its empty ones too low.", "Energies are from the valence-band top, and states are counted down to −12 eV. A shell may have gaps between its marks, so its centre is a mean and needn't be a level. Weight in a distant band can pull a mark far out, and the centre too.", "The shares of the highest filled and the lowest empty state are means over any states that are degenerate with them. Those within 0.3 eV can differ, since a flatter band nearby can outweigh that state.", "The rest of the states lies in shells that aren't named, such as most elements' outer s, or in no orbital, as between the atoms. Most metals' empty p shells aren't projected on, so their neighbours' counts and shares take in part of that weight.", "The empty d shell of Ra is projected on for the shares, and not for the counts.", "The d shells of Ra and Gd are wide enough to take in part of the neighbours' states, so their weight in the filled states can be too high.", "These states are calculated without spin–orbit coupling, which would split Gd 4f.", "The remaining notes are on the crystal's structure and ground state.", "Nearly all the compounds of Ra from which the hull is built are copies of like elements' compounds, so a missing competing phase is likelier than usual.", "The gap in r²SCAN is typically 20 to 30% too narrow, by our tests.", "r²SCAN can choose the wrong magnetic order, or give one to a crystal that really has none."], "values": {"filled_shells": {"Gd 5d": {"electrons_per_atom": 1.2, "centre_eV": -2.89, "lower_mark_eV": -5.3, "upper_mark_eV": -1.1}, "Gd 4f": {"electrons_per_atom": 7.1, "centre_eV": -3.02, "lower_mark_eV": -3.4, "upper_mark_eV": -2.4}, "Pd 4d": {"electrons_per_atom": 8.6, "centre_eV": -2.35, "lower_mark_eV": -5.0, "upper_mark_eV": -0.3}, "O 2p": {"electrons_per_atom": 5.0, "centre_eV": -2.43, "lower_mark_eV": -4.7, "upper_mark_eV": -0.5}}, "shares_within_0.3_eV_of_the_valence_band_top_percent": {"O 2p": 58, "Pd 4d": 36, "Gd 5d": 1, "Gd 4f": 1, "Ra 6d": 1, "the rest": 2}, "shares_within_0.3_eV_of_the_conduction_band_bottom_percent": {"Pd 4d": 46, "O 2p": 35, "Gd 5d": 7, "Gd 4f": 3, "the rest": 9}, "shares_of_the_highest_filled_state_percent": {"O 2p": 60, "Pd 4d": 34, "Ra 6d": 2, "Gd 4f": 2, "Gd 5d": 1, "the rest": 1}, "shares_of_the_lowest_empty_state_percent": {"Pd 4d": 45, "O 2p": 32, "Gd 5d": 10, "Gd 4f": 2, "Ra 6d": 1, "the rest": 10}}, "structure": {"cell": {"a": 6.651, "c": 5.924}, "sites": [["Ra", "2a", 0, 0, 0], ["Gd", "4h", 0.1739, 0.6739, 0.5], ["Pd", "2d", 0, 0.5, 0], ["O", "2b", 0, 0, 0.5], ["O", "8k", 0.3608, 0.8608, 0.2575]], "relaxed_in": "r²SCAN", "starting_structure": "a guess, made by putting other elements into another crystal's structure, with its cell estimated from like compounds, by learned potentials and a fit to DFT's volumes"}, "ground_state": {"method": "r²SCAN", "program": "our DFT code", "energy_above_hull_meV_per_atom": 0, "magnetic_order": "antiferromagnetic"}, "run_times": {"this_property": ["Our DFT code, r²SCAN single point with density of states, 2 runs (18 atoms, 80 k-points, 810-point k-mesh for the density of states, spin-polarised): 47 to 97 s each on 16 vCPUs.", "Of these, the runs added for the analysis of the shells (methods run: r²SCAN) used 26 vCPU-minutes.", "Of these, the runs added for the analysis of the band edges (methods run: r²SCAN) used 13 vCPU-minutes.", "A calculation may also rest on runs that weren't added for it."]}}